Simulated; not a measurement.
{"formula": "Ba3Pt4Ga4", "space_group": "Cmcm", "property": "orbital make-up of the electronic states", "method": {"name": "r²SCAN, with Löwdin's projections of the states", "program": "our DFT code", "known_error": "In our tests on 61 crystals, our DFT code and VASP agreed within 0.05 eV on a centre and 1 point on a share nine times in ten, but another choice of orbitals often changes a share by 10 to 60% of itself, and typically moves a centre by 0.1 eV, or by 0.3 for an early metal's d and 0.7 for a metal's p."}, "notes": ["Our DFT code projects the states on free atoms' orbitals, made orthogonal by Löwdin's method, and our own script averages over energy, so counts and shares are approximate.", "A shell's centre is the mean energy of the middle 80% of its filled states, over all its element's atoms, and its marks are the means around their 10% and 90% points. Its count includes its share of the bonds, so a formally empty shell has one too.", "Energies are from the Fermi level, and states are counted down to −12 eV, or −17 for Ba 5p, Ga 4s and Ga 4p. A shell may have gaps between its marks, so its centre is a mean and needn't be a level. Weight in a distant band can pull a mark far out, and the centre too.", "Densities of states are of both spins, and are converged to about 5%, except beside narrow peaks and in dips. Those at the Fermi level are averaged over about 0.1 eV, so beside a steep edge they take in its tail.", "The rest of the states lies in shells that aren't named, such as most elements' outer s, or in no orbital, as between the atoms. Most metals' empty p shells aren't projected on, so their neighbours' counts and shares take in part of that weight.", "The empty d shell of Ba is projected on for the shares, and not for the counts.", "The d shell of Ba is wide enough to take in part of the neighbours' states, so its weight at the Fermi level can be too high.", "These states are calculated without spin–orbit coupling, which would split Ba 5p and Pt 5d."], "structure": {"cell": {"a": 10.563, "b": 8.142, "c": 12.231}, "sites": [["Ba", "4c", 0, -0.0159, 0.25], ["Ba", "8e", 0.226, 0, 0], ["Pt", "8f", 0, 0.3215, 0.5749], ["Pt", "8g", 0.191, 0.3073, 0.25], ["Ga", "8f", 0, 0.358, 0.1251], ["Ga", "8g", 0.1323, 0.61, 0.25]], "relaxed_in": "r²SCAN", "starting_structure": "a guess, made by putting other elements into another crystal's structure, and relaxing or resizing it with learned potentials"}, "values": {"filled_shells": {"Ba 5p": {"electrons_per_atom": 6.0, "centre_eV": -13.92, "lower_mark_eV": -14.3, "upper_mark_eV": -13.3}, "Pt 5d": {"electrons_per_atom": 9.2, "centre_eV": -3.16, "lower_mark_eV": -4.6, "upper_mark_eV": -2.2}, "Ga 4s": {"electrons_per_atom": 1.3, "centre_eV": -6.41, "lower_mark_eV": -9.5, "upper_mark_eV": -1.4}, "Ga 4p": {"electrons_per_atom": 2.3, "centre_eV": -3.38, "lower_mark_eV": -8.3, "upper_mark_eV": -0.4}}, "states_at_the_fermi_level_per_eV_per_atom": 0.41, "mean_states_per_eV_per_atom_in_ranges_from_the_fermi_level": {"−1.5 to 0 eV": 0.37, "−0.3 to 0 eV": 0.44, "0 to 0.3 eV": 0.47, "0 to 1.5 eV": 0.48}, "shares_at_the_fermi_level_percent": {"Ga 4p": 38, "Ba 5d": 29, "Pt 5d": 15, "Ga 4s": 4, "the rest": 14}, "states_at_the_fermi_level_per_eV_per_atom_of_its_element": {"Ba 5d": 0.44, "Pt 5d": 0.17, "Ga 4s": 0.049, "Ga 4p": 0.42}}, "ground_state": {"method": "r²SCAN", "program": "our DFT code", "energy_above_hull_meV_per_atom": 56, "magnetic_order": "none"}, "notes_on_the_results": {"notes": ["Within 1.5 eV of the Fermi level the density of states, per eV and atom and averaged over about 0.1 eV, is highest (0.78) at the upper end of that range. Within 1.5 eV of the Fermi level it is lowest (0.30) at −1.10 eV."]}, "run_times": {"this_property": ["Our DFT code, r²SCAN single point with density of states, 2 runs (22 atoms, 108 k-points, 600-point k-mesh for the density of states): 58 s to 2.6 min each on 16 vCPUs.", "Of these, the runs added for the analysis of the shells (methods run: r²SCAN) used 41 vCPU-minutes.", "Of these, the runs added for the analysis of the Fermi level (methods run: r²SCAN) used 15 vCPU-minutes.", "A calculation may also rest on runs that weren't added for it."]}}